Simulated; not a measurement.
{"material": "Pm-3m NiAl(110) on Fm-3m PbF₂(110)", "family": "metals on semiconductors and insulators", "design": {"substrate": "PbF2", "film": "NiAl", "fit": 1}, "method": "One abrupt interface between two stoichiometric slabs in vacuum, at 0 K, with the film strained to the substrate. Indices are on the axes of each space group's standard setting. Each crystal was relaxed beforehand in r²SCAN+rVV10 in VASP. The learned potential PET-MAD ranked its faces and endings, and with D3 chose the arrangement, and but for magnetic metals and some other magnets set the film's thinning and inner displacements and each slab's far face, which DFT holds as they are. r²SCAN+rVV10 in our DFT code (PAW, 480 eV, dipole correction) relaxed up to 6 Å on each side of the interface, and the same atoms of each slab alone, for up to three pairs of endings. The values are those of the pair with the highest work of separation less the cost of its two cuts, which is the potential's less what the bare slabs gain in DFT. Band edges are those of the unstrained bulk crystals in HSE06, plus any spin–orbit shift, lined up by the atoms' potentials in each slab's middle, and followed to the interface along any field there. The spin–orbit shifts of PbF₂ are HSE06's own, on that build. They're how far the whole zone's edges move, against the mean potential, when the coupling is turned on.", "check_against_measurements": {"summary": "The barriers were compared with published measurements on 249 pairs, whatever face was measured and with a pair's two barriers related by its measured gap, and were 0.45 eV off for electrons and 0.53 for holes (root mean square), with the largest misses on wide gaps. Their differences between two substrates under one metal beat predicting none, though for electrons only narrowly without the gaps of over 5 eV, but those between two metals on one substrate didn't: they were 0.44 eV off against 0.38, though 70% of those measured at 0.2 eV or more had the right sign. The works were compared with those of 62 pairs, mostly from liquid drops on ceramics or glass and then raised by 28% (the median by which the solid metals' calculated surface energies exceed their liquids' measured surface tensions), and were 0.76 J/m² too high on average, most of all on nitrides, SiC and diamond, and their differences were worse than predicting none (1.04 against 0.54 J/m²). The dipole is unchecked. Where two metals' barriers were calculated to differ by 0.65 eV or more, the measured difference was typically a third of that, so a ranking of metals is the calculation's, and may not hold in real contacts. The 25 electron barriers that were calculated at 0.6 eV or less, with 1.5 eV or more for holes, were 0.5 eV too low on average. About a fifth of the library was added after this comparison: most of its magnets, ordered alloys and semimetals, every crystal of over 24 atoms, and those with Pr, Nd or a noble gas. Eleven electron barriers with those metals, seven of them Cr's, were then 0.77 eV off, or 0.43 without Cr on BN, which was 2.2 eV too low. Three more were stopped unfinished.", "properties": {"electron barrier": {"bar": "missed, with an error in a change of substrate of 0.63 eV, against a bar of 0.40 and 1.31 for predicting no change", "least_change_taken_as_resolved": "0.65 eV"}, "hole barrier": {"bar": "missed, with an error in a change of substrate of 0.80 eV, against a bar of 0.40 and 1.71 for predicting no change", "least_change_taken_as_resolved": "0.8 eV"}}, "failed": {"a barrier's change between two metals on one substrate": "an error of 0.44 eV, against a bar of 0.40 and 0.38 for predicting no change", "work of separation": "an error in a change of 1.04 J/m², against a bar of 0.45 and 0.54 for predicting no change"}}, "known_limit": "Against measurements of liquid metals on crystals with a gap, this method's works of separation did worse than predicting no change. They are those of ideal, clean faces, and can be many times the measured ones, above all on diamond, SiC and nitrides. Our DFT code often warns that a k-mesh, which is shifted off Γ, lacks the crystal's symmetry. For 107 bulk crystals with that warning, the HSE06 gaps were within 0.1 eV of VASP's. Its effect on the slabs is untested.", "warnings": ["Nothing tests how far the two crystals would react in time, or whether this interface could be grown. Other faces, endings or oxygen contents can give very different values."], "caution": "Some of these results are doubtful; see the notes after them.", "substrate": {"formula": "PbF2", "space_group": "Fm-3m", "lattice_lengths_A": [5.894, 5.894, 5.894], "face": "(110)", "cells_in_the_ending": 1, "outer_planes_before_relaxing": "PbF₂, PbF₂ at 2.1 Å", "on_the_relaxed_bare_face": "each element's outermost atom lies at a depth of 0.0 Å for Pb and 0.1 Å for F", "hse06_gap_eV": 5.32, "r2scan_rvv10_gap_without_spin_orbit_coupling_eV": 4.88, "spin_orbit_coupling_included": true, "bare_ionisation_energy_eV": 7.15, "bare_electron_affinity_eV": 1.82}, "film": {"formula": "NiAl", "space_group": "Pm-3m", "lattice_lengths_A": [2.857, 2.857, 2.857], "face": "(110)", "cells_in_the_ending": 1, "outer_planes_before_relaxing": "NiAl, NiAl at 2.0 Å", "on_the_relaxed_bare_face": "each element's outermost atom lies at a depth of 0.0 Å for Al and 0.2 Å for Ni", "note": "The lattice lengths are the unstrained crystal's, and the bare levels the strained film's.", "bare_work_function_eV": 4.95}, "fit": "2 cells of NiAl(110) on 1 of PbF₂(110), with [1-10] along [1-10], in 24.6 Å² and 51 atoms; the film is strained by +3.1% and +3.1% in the plane and −1.5% along its normal", "values": {"electron_barrier_eV": 1.48, "hole_barrier_eV": 3.85, "work_of_separation_J_per_m2": 1.22, "shortest_distance_across_A": 1.85, "interface_dipole_eV": 1.65}, "standard_errors": {}, "definitions": {"electron_barrier_eV": "The substrate's conduction edge less the Fermi level.", "hole_barrier_eV": "The Fermi level less the substrate's valence edge.", "work_of_separation_J_per_m2": "The energy to part the interface into two relaxed slabs, with the film still strained.", "shortest_distance_across_A": "The shortest distance between an atom of the substrate and one of the film.", "interface_dipole_eV": "How far joining raises the film's levels against the substrate's, from where a common vacuum level puts them."}, "search": ["the learned potential PET-MAD, with D3's dispersion, relaxed 32 placings, and has a work of separation of 1.33 J/m² for this one", "PbF₂ ends, before relaxing and in one cell of its face, in PbF₂, PbF₂ at 2.1 Å", "NiAl ends, before relaxing and in one cell of its face, in NiAl, NiAl at 2.0 Å"], "other_endings": [], "bonding": "shortest distance across 1.85 Å (Al–F, the film's atom first); contacts within 1.17 times their covalent radii and 0.7 Å of both atoms' shortest: Al–F 8.1 per nm² at 1.85 Å, Ni–Pb 4.1 per nm² at 2.57 Å", "structure": {"cell_A": [[4.168, 0.0, 0.0], [0.0, 5.894, 0.0], [0.0, 0.0, 43.2]], "symbols": "Pb F F Pb F F Pb F F Pb F F Pb F F Pb F F Pb F F Pb F F Pb F F Ni Al Ni Al Ni Al Ni Al Ni Al Ni Al Ni Al Ni Al Ni Al Ni Al Ni Al Ni Al", "substrate_atoms": 27, "positions_from_the_learned_potential_A": [[4.15, 5.89, 7.1], [2.09, 1.39, 7.17], [2.08, 4.5, 7.14], [2.08, 2.95, 8.98], [4.16, 4.49, 9.0], [4.17, 1.4, 9.01], [4.16, 5.89, 11.23], [2.08, 1.46, 11.22], [2.09, 4.43, 11.21], [2.08, 2.95, 13.28], [0.0, 4.42, 13.28], [0.0, 1.47, 13.28], [0.0, 0.0, 15.37], [2.08, 1.47, 15.37], [2.08, 4.42, 15.37], [2.08, 2.95, 17.45], [0.0, 4.42, 17.45], [0.0, 1.47, 17.45], [4.16, 0.0, 19.55], [2.08, 1.51, 19.62], [2.08, 4.39, 19.62], [2.03, 2.95, 21.57], [0.01, 4.35, 21.55], [0.01, 1.54, 21.55], [3.99, 0.0, 23.83], [1.9, 1.53, 24.17], [1.9, 4.36, 24.17], [1.9, 5.89, 35.98], [3.99, 1.47, 36.1], [3.99, 5.89, 34.05], [1.9, 1.47, 34.1], [1.9, 5.89, 32.12], [3.98, 1.47, 32.1], [3.98, 5.89, 30.12], [1.9, 1.47, 30.12], [1.91, 5.89, 28.12], [3.99, 1.48, 28.2], [3.99, 5.89, 26.38], [1.9, 1.48, 26.03], [1.9, 2.94, 35.98], [3.99, 4.41, 36.1], [3.99, 2.94, 34.05], [1.9, 4.41, 34.1], [1.9, 2.94, 32.12], [3.98, 4.41, 32.1], [3.98, 2.94, 30.13], [1.9, 4.41, 30.12], [1.9, 2.94, 28.1], [3.99, 4.4, 28.2], [3.99, 2.94, 26.38], [1.9, 4.4, 26.02]], "relaxed_positions_A": [[4.15, 5.89, 7.1], [2.09, 1.39, 7.17], [2.08, 4.5, 7.14], [2.08, 2.95, 8.98], [4.16, 4.49, 9.0], [4.17, 1.4, 9.01], [4.16, 5.89, 11.23], [2.08, 1.46, 11.22], [2.09, 4.43, 11.21], [2.08, 2.95, 13.28], [0.0, 4.42, 13.28], [0.0, 1.47, 13.28], [0.0, 0.0, 15.37], [2.08, 1.47, 15.37], [2.08, 4.42, 15.37], [2.08, 2.95, 17.45], [0.0, 4.42, 17.45], [0.0, 1.47, 17.45], [4.22, -0.0, 19.58], [2.14, 1.52, 19.6], [2.14, 4.37, 19.6], [2.11, 2.94, 21.58], [0.11, 4.33, 21.47], [0.11, 1.56, 21.47], [3.91, -0.0, 23.79], [1.83, 1.52, 24.17], [1.83, 4.37, 24.17], [1.87, 5.89, 36.0], [3.95, 1.47, 36.12], [3.95, 5.89, 34.07], [1.87, 1.47, 34.12], [1.86, 5.89, 32.13], [3.95, 1.47, 32.12], [3.94, 5.89, 30.13], [1.86, 1.48, 30.13], [1.86, 5.89, 28.14], [3.94, 1.48, 28.19], [3.93, 5.89, 26.36], [1.85, 1.47, 26.01], [1.87, 2.94, 36.0], [3.95, 4.42, 36.12], [3.95, 2.94, 34.07], [1.87, 4.42, 34.12], [1.86, 2.94, 32.13], [3.95, 4.42, 32.12], [3.94, 2.94, 30.14], [1.86, 4.41, 30.13], [1.85, 2.94, 28.09], [3.94, 4.41, 28.19], [3.93, 2.94, 26.37], [1.85, 4.42, 26.01]], "largest_force_eV_per_A": 0.049}, "notes_on_the_results": {"warnings": ["The comparison with measurements had no search of the whole zone, and took every spin–orbit shift from r²SCAN, so it doesn't test how the edges of PbF₂ are found here."]}, "run_times": ["structure search with the learned potential PET-MAD and D3 (51 atoms): 118 s on 16 vCPUs (Intel Xeon).", "r²SCAN+rVV10 potentials and edges of a bulk crystal in our DFT code (3 atoms): 5 s on 16 vCPUs (AMD EPYC).", "HSE06 band edges of a bulk crystal in our DFT code (3 atoms): 6 s on 16 vCPUs (AMD EPYC).", "r²SCAN+rVV10 relaxation of a slab in our DFT code, 3 runs (24 to 51 atoms): 28 to 89 s each on 16 vCPUs (AMD EPYC, Intel Xeon).", "r²SCAN+rVV10 single point of a slab in our DFT code, 3 runs (24 to 51 atoms): 25 to 97 s each on 16 vCPUs (AMD EPYC).", "HSE06 band edges of PbF₂, at listed points and over the zone, in our DFT code (3 atoms): 8 s on 16 vCPUs (AMD EPYC).", "HSE06 band edges of PbF₂ over the zone, without and with spin–orbit coupling, each started from r²SCAN, in our DFT code (3 atoms): 28 s on 16 vCPUs (Intel Xeon)."]}